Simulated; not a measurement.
{"material": "R-3m Bi₂GeTe₄(0001) on R-3 ZnTiO₃(0001)", "family": "junctions of semiconductors and insulators", "design": {"substrate": "ZnTiO3", "film": "Bi2GeTe4", "fit": 1}, "method": "One abrupt interface between two stoichiometric slabs in vacuum, at 0 K, with the film strained to the substrate. Indices are on the axes of each space group's standard setting. Each crystal was relaxed beforehand in r²SCAN+rVV10 in VASP. The learned potential PET-MAD ranked its faces and endings, and with D3 chose the arrangement, and but for magnetic metals and some other magnets set the film's thinning and inner displacements and each slab's far face, which DFT holds as they are. r²SCAN+rVV10 in our DFT code (PAW, 480 eV, dipole correction) relaxed up to 6 Å on each side of the interface, and the same atoms of each slab alone, for up to three pairs of endings. The values are those of the pair with the highest work of separation less the cost of its two cuts, which is the potential's less what the bare slabs gain in DFT. Band edges are those of the unstrained bulk crystals in HSE06, plus any spin–orbit shift, lined up by the atoms' potentials in each slab's middle, and followed to the interface along any field there. The spin–orbit shifts of Bi₂GeTe₄ are HSE06's own, on that build. They're how far the whole zone's edges move, against the mean potential, when the coupling is turned on. The spin–orbit shifts of ZnTiO₃ are from r²SCAN in VASP.", "check_against_measurements": {"summary": "The valence offsets were compared with published measurements on 103 pairs, whatever face was measured, and the conduction offsets on 40, many of them derived from measured gaps. They were 0.91 and 0.93 eV off (root mean square). Half of the valence offsets were within 0.38 eV, but 19 missed by over 1 eV, and the worst by 3.9 eV. Sorted afterwards, those with a face that is said to be made neutral by a partly filled plane, or with a warning of a field, did no better than predicting no change, and those with a gap of over 6 eV were about 1.2 eV off. The work and the dipole are unchecked. About a fifth of the library was added after this comparison: most of its magnets, ordered alloys and semimetals, every crystal of over 24 atoms, and those with Pr, Nd or a noble gas.", "properties": {"valence offset": {"bar": "missed, with a mean error in a change of 0.92 eV, against a bar of 0.35 and 1.76 for predicting no change", "least_change_taken_as_resolved": "0.95 eV"}, "conduction offset": {"bar": "missed, with a mean error in a change of 0.70 eV, against a bar of 0.35 and 1.42 for predicting no change", "least_change_taken_as_resolved": "0.95 eV"}}}, "known_limit": "Our DFT code often warns that a k-mesh, which is shifted off Γ, lacks the crystal's symmetry. For 107 bulk crystals with that warning, the HSE06 gaps were within 0.1 eV of VASP's. Its effect on the slabs is untested.", "warnings": ["Nothing tests how far the two crystals would react in time, or whether this interface could be grown. Other faces, endings or oxygen contents can give very different values."], "caution": "Some of these results are doubtful; see the notes after them.", "substrate": {"formula": "ZnTiO3", "space_group": "R-3", "lattice_lengths_A": [5.069, 5.069, 13.822], "face": "(0001)", "cells_in_the_ending": 1, "outer_planes_before_relaxing": "Zn, O₃ at 0.8 Å, Ti at 1.6 Å, Ti at 2.2 Å", "on_the_relaxed_bare_face": "each element's outermost atom lies at a depth of 0.0 Å for Zn, 0.2 Å for O and 1.1 Å for Ti", "hse06_gap_eV": 4.74, "r2scan_rvv10_gap_without_spin_orbit_coupling_eV": 3.45, "spin_orbit_coupling_included": true, "bare_ionisation_energy_eV": 7.41, "bare_electron_affinity_eV": 2.67}, "film": {"formula": "Bi2GeTe4", "space_group": "R-3m", "lattice_lengths_A": [4.333, 4.333, 42.277], "face": "(0001)", "cells_in_the_ending": 1, "outer_planes_before_relaxing": "Te, Bi at 1.7 Å", "on_the_relaxed_bare_face": "each element's outermost atom lies at a depth of 0.0 Å for Te, 1.7 Å for Bi and 5.4 Å for Ge", "note": "The lattice lengths are the unstrained crystal's, and the bare levels the strained film's.", "hse06_gap_eV": 0.11, "r2scan_rvv10_gap_without_spin_orbit_coupling_eV": 0.88, "spin_orbit_coupling_included": true, "bare_ionisation_energy_eV": 5.19, "bare_electron_affinity_eV": 5.08}, "fit": "4 cells of Bi₂GeTe₄(0001) on 3 of ZnTiO₃(0001), with [2-1-10] along [10-10], in 66.8 Å² and 176 atoms; the film is strained by +1.3% and +1.3% in the plane and −0.8% along its normal", "values": {"valence_offset_eV": 1.59, "conduction_offset_eV": -3.03, "work_of_separation_J_per_m2": 0.41, "shortest_distance_across_A": 2.92, "interface_dipole_eV": -0.62, "alignment": "straddling (type I), with the lower conduction edge in Bi₂GeTe₄ and the higher valence edge in Bi₂GeTe₄"}, "standard_errors": {}, "definitions": {"valence_offset_eV": "The film's valence edge less the substrate's.", "conduction_offset_eV": "The film's conduction edge less the substrate's.", "work_of_separation_J_per_m2": "The energy to part the interface into two relaxed slabs, with the film still strained.", "shortest_distance_across_A": "The shortest distance between an atom of the substrate and one of the film.", "interface_dipole_eV": "How far joining raises the film's levels against the substrate's, from where a common vacuum level puts them."}, "search": ["the learned potential PET-MAD, with D3's dispersion, relaxed 32 placings, and has a work of separation of 0.43 J/m² for this one", "ZnTiO₃ ends, before relaxing and in one cell of its face, in Zn, O₃ at 0.8 Å, Ti at 1.6 Å, Ti at 2.2 Å", "Bi₂GeTe₄ ends, before relaxing and in one cell of its face, in Te, Bi at 1.7 Å"], "other_endings": [], "bonding": "shortest distance across 2.92 Å (Te–Zn, the film's atom first); contacts within 1.17 times their covalent radii and 0.7 Å of both atoms' shortest: Te–Zn 3.0 per nm² at 2.92–2.96 Å", "structure": {"cell_A": [[0.0, 8.78, 0.0], [-7.604, -4.39, 0.0], [0.0, 0.0, 57.6]], "symbols": "Zn O O O Ti Ti O O O Zn Zn O O O Ti Ti O O O Zn Zn O O O Ti Ti O O O Zn Zn O O O Ti Ti O O O Zn Zn O O O Ti Ti O O O Zn Zn O O O Ti Ti O O O Zn Zn O O O Ti Ti O O O Zn Zn O O O Ti Ti O O O Zn Zn O O O Ti Ti O O O Zn Zn O O O Ti Ti O O O Zn Zn O O O Ti Ti O O O Zn Zn O O O Ti Ti O O O Zn Te Bi Te Ge Te Bi Te Te Bi Te Ge Te Bi Te Te Bi Te Ge Te Bi Te Te Bi Te Ge Te Bi Te Te Bi Te Ge Te Bi Te Te Bi Te Ge Te Bi Te Te Bi Te Ge Te Bi Te Te Bi Te Ge Te Bi Te", "substrate_atoms": 120, "positions_from_the_learned_potential_A": [[-5.07, -0.0, 6.76], [-1.86, 0.05, 6.99], [-1.65, 2.76, 6.99], [-4.1, 1.58, 6.99], [-5.07, 2.92, 7.82], [-2.54, 1.46, 8.3], [-5.79, 4.33, 9.17], [-5.93, 1.6, 9.17], [-3.49, 2.84, 9.17], [-5.07, -0.0, 10.03], [-5.07, 2.93, 10.75], [-1.83, 3.0, 11.59], [-4.22, 1.3, 11.59], [-1.55, 0.09, 11.59], [-2.53, 1.46, 12.41], [-5.07, -0.0, 12.97], [-3.23, 2.85, 13.79], [-3.39, 0.16, 13.79], [-0.98, 1.38, 13.79], [-5.07, 2.93, 14.62], [-2.53, 1.46, 15.37], [-4.37, 1.54, 16.2], [-4.22, 4.23, 16.2], [-6.62, 3.01, 16.2], [-5.07, -0.0, 17.02], [-5.07, 2.93, 17.58], [-5.77, 1.39, 18.39], [-3.39, 3.09, 18.39], [-6.05, 4.3, 18.39], [-2.53, 1.46, 19.23], [-5.07, 0.01, 19.97], [-1.82, 0.07, 20.78], [-1.66, 2.78, 20.83], [-4.11, 1.56, 20.82], [-5.06, 2.93, 21.72], [-2.52, 1.46, 22.14], [-5.75, 4.36, 23.01], [-5.97, 1.62, 23.02], [-3.48, 2.8, 23.01], [-5.06, 0.03, 23.41], [-0.0, -0.0, 6.76], [-4.39, 4.44, 6.99], [-4.19, -1.63, 6.99], [-6.64, -2.81, 6.99], [-0.0, 2.92, 7.82], [-5.07, 5.85, 8.3], [-0.72, 4.33, 9.17], [-0.86, 1.6, 9.17], [-6.03, -1.55, 9.17], [-0.0, 8.78, 10.03], [-0.0, 2.93, 10.75], [-4.37, -1.39, 11.59], [-6.75, -3.09, 11.59], [-4.09, 4.48, 11.59], [-5.07, -2.93, 12.41], [-0.0, 0.0, 12.97], [-5.77, -1.54, 13.79], [-5.92, 4.55, 13.79], [-3.52, 5.77, 13.79], [-7.6, -1.46, 14.62], [-5.07, -2.93, 15.37], [-6.9, -2.85, 16.2], [-6.75, -0.16, 16.2], [-1.55, 3.01, 16.2], [-0.0, 0.0, 17.02], [-7.6, -1.46, 17.58], [-0.7, 1.39, 18.39], [-5.92, -1.3, 18.39], [-0.98, 4.3, 18.39], [-5.07, -2.92, 19.23], [-7.59, 4.39, 19.98], [-4.37, 4.44, 20.81], [-4.21, -1.61, 20.78], [-6.65, -2.83, 20.83], [-7.6, -1.46, 21.72], [-5.07, -2.92, 22.14], [-0.71, 4.35, 23.0], [-0.87, 1.59, 23.01], [-6.01, -1.56, 23.01], [-7.59, 4.37, 23.44], [-2.54, 4.39, 6.76], [-6.93, 0.05, 6.99], [-6.72, 2.76, 6.99], [-1.57, 5.97, 6.99], [-2.54, 7.31, 7.82], [-0.0, 5.85, 8.3], [-3.25, -0.06, 9.17], [-3.4, 5.99, 9.17], [-0.96, 7.23, 9.17], [-2.54, 4.39, 10.03], [-2.54, 7.32, 10.75], [-6.9, 3.0, 11.59], [-1.68, 5.69, 11.59], [-6.62, 0.09, 11.59], [-0.0, 5.85, 12.41], [-2.53, 4.39, 12.97], [-0.7, 7.24, 13.79], [-0.85, 4.55, 13.79], [-6.05, 1.38, 13.79], [-2.53, 7.32, 14.62], [-0.0, 5.85, 15.37], [-1.83, 5.93, 16.2], [-1.68, -0.16, 16.2], [-4.09, -1.38, 16.2], [-2.53, 4.39, 17.02], [-2.53, -1.46, 17.58], [-3.23, 5.78, 18.39], [-0.85, 7.48, 18.39], [-3.52, -0.09, 18.39], [-0.01, 5.85, 19.23], [-2.54, 4.38, 19.98], [-6.89, 0.05, 20.83], [-6.73, 2.78, 20.82], [-1.56, 5.94, 20.78], [-2.53, -1.46, 21.65], [-0.01, 5.85, 22.14], [-3.23, -0.05, 22.93], [-3.41, 6.01, 22.93], [-0.97, 7.21, 22.94], [-2.55, 4.39, 23.45], [-2.38, 2.94, 50.84], [-7.45, 2.94, 49.13], [-4.92, 2.94, 47.04], [-2.38, 2.93, 45.42], [-7.45, 2.94, 43.77], [-4.92, 2.94, 41.7], [-2.38, 2.94, 39.98], [-3.65, 5.13, 36.86], [-4.92, 2.94, 35.15], [-2.38, 2.94, 33.08], [-3.65, 0.74, 31.44], [-4.92, 2.94, 29.82], [-2.35, 2.96, 27.76], [-3.72, 0.73, 26.03], [-6.18, 5.14, 50.84], [-3.65, 0.74, 49.13], [-1.11, 0.75, 47.04], [-6.18, 5.13, 45.42], [-3.65, 0.74, 43.77], [-1.11, 0.74, 41.7], [-6.18, 5.13, 39.98], [-7.45, -1.45, 36.86], [-1.11, 0.74, 35.15], [-6.18, 5.13, 33.08], [-7.45, 2.93, 31.44], [-1.07, 0.71, 29.8], [-6.23, 5.15, 27.75], [-7.43, 3.02, 26.03], [-2.38, 7.33, 50.84], [-7.45, -1.45, 49.13], [-4.92, -1.45, 47.04], [-2.38, 7.32, 45.42], [-7.45, -1.45, 43.77], [-4.92, -1.45, 41.7], [-2.38, 7.33, 39.98], [-3.65, 0.74, 36.86], [-4.92, -1.45, 35.15], [-2.38, 7.33, 33.08], [-3.65, 5.13, 31.44], [-4.92, -1.4, 29.8], [-2.37, 7.34, 27.69], [-3.59, 5.08, 26.05], [-6.18, 0.75, 50.84], [-3.65, 5.13, 49.13], [-1.11, 5.14, 47.04], [-6.18, 0.74, 45.42], [-3.65, 5.13, 43.77], [-1.11, 5.13, 41.7], [-6.18, 0.74, 39.98], [-7.45, 2.94, 36.86], [-1.11, 5.13, 35.15], [-6.18, 0.74, 33.08], [-7.45, -1.46, 31.44], [-1.15, 5.12, 29.8], [-6.16, 0.69, 27.76], [-7.45, -1.45, 26.02]], "relaxed_positions_A": [[-5.07, -0.0, 6.76], [-1.86, 0.05, 6.99], [-1.65, 2.76, 6.99], [-4.1, 1.58, 6.99], [-5.07, 2.92, 7.82], [-2.54, 1.46, 8.3], [-5.79, 4.33, 9.17], [-5.93, 1.6, 9.17], [-3.49, 2.84, 9.17], [-5.07, -0.0, 10.03], [-5.07, 2.93, 10.75], [-1.83, 3.0, 11.59], [-4.22, 1.3, 11.59], [-1.55, 0.09, 11.59], [-2.53, 1.46, 12.41], [-5.07, 0.0, 12.97], [-3.23, 2.85, 13.79], [-3.39, 0.16, 13.79], [-0.98, 1.38, 13.79], [-5.07, 2.93, 14.62], [-2.53, 1.46, 15.37], [-4.37, 1.54, 16.2], [-4.22, 4.23, 16.2], [-6.62, 3.01, 16.2], [-5.07, 0.0, 17.02], [-5.07, 2.93, 17.58], [-5.77, 1.39, 18.39], [-3.39, 3.09, 18.39], [-6.05, 4.3, 18.39], [-2.53, 1.46, 19.22], [-5.07, 0.01, 19.96], [-1.82, 0.07, 20.79], [-1.66, 2.78, 20.83], [-4.11, 1.56, 20.83], [-5.07, 2.93, 21.72], [-2.52, 1.46, 22.15], [-5.74, 4.36, 23.02], [-5.97, 1.63, 23.02], [-3.48, 2.8, 23.01], [-5.06, 0.02, 23.36], [-0.0, -0.0, 6.76], [-4.39, 4.44, 6.99], [-4.19, -1.63, 6.99], [-6.64, -2.81, 6.99], [-0.0, 2.92, 7.82], [-5.07, 5.85, 8.3], [-0.72, 4.33, 9.17], [-0.86, 1.6, 9.17], [-6.03, -1.55, 9.17], [-0.0, 8.78, 10.03], [-0.0, 2.93, 10.75], [-4.37, -1.39, 11.59], [-6.75, -3.09, 11.59], [-4.09, 4.48, 11.59], [-5.07, -2.93, 12.41], [0.0, 0.0, 12.97], [-5.77, -1.54, 13.79], [-5.92, 4.55, 13.79], [-3.52, 5.77, 13.79], [-7.6, -1.46, 14.62], [-5.07, -2.93, 15.37], [-6.9, -2.85, 16.2], [-6.75, -0.16, 16.2], [-1.55, 3.01, 16.2], [0.0, 0.0, 17.02], [-7.6, -1.46, 17.58], [-0.7, 1.39, 18.39], [-5.92, -1.3, 18.39], [-0.98, 4.3, 18.39], [-5.07, -2.92, 19.22], [-7.59, 4.39, 19.96], [-4.36, 4.44, 20.82], [-4.21, -1.61, 20.79], [-6.65, -2.83, 20.83], [-7.6, -1.46, 21.72], [-5.07, -2.92, 22.14], [-0.71, 4.35, 23.01], [-0.88, 1.6, 23.02], [-6.01, -1.57, 23.01], [-7.59, 4.37, 23.39], [-2.54, 4.39, 6.76], [-6.93, 0.05, 6.99], [-6.72, 2.76, 6.99], [-1.57, 5.97, 6.99], [-2.54, 7.31, 7.82], [-0.0, 5.85, 8.3], [-3.25, -0.06, 9.17], [-3.4, 5.99, 9.17], [-0.96, 7.23, 9.17], [-2.54, 4.39, 10.03], [-2.54, 7.32, 10.75], [-6.9, 3.0, 11.59], [-1.68, 5.69, 11.59], [-6.62, 0.09, 11.59], [0.0, 5.85, 12.41], [-2.53, 4.39, 12.97], [-0.7, 7.24, 13.79], [-0.85, 4.55, 13.79], [-6.05, 1.38, 13.79], [-2.53, 7.32, 14.62], [0.0, 5.85, 15.37], [-1.83, 5.93, 16.2], [-1.68, -0.16, 16.2], [-4.09, -1.38, 16.2], [-2.53, 4.39, 17.02], [-2.53, -1.46, 17.58], [-3.23, 5.78, 18.39], [-0.85, 7.48, 18.39], [-3.52, -0.09, 18.39], [-0.0, 5.85, 19.22], [-2.54, 4.38, 19.96], [-6.89, 0.05, 20.84], [-6.73, 2.78, 20.83], [-1.56, 5.94, 20.79], [-2.53, -1.46, 21.65], [-0.01, 5.85, 22.15], [-3.22, -0.06, 22.95], [-3.4, 6.02, 22.94], [-0.97, 7.21, 22.95], [-2.55, 4.39, 23.41], [-2.38, 2.96, 50.83], [-7.45, 2.95, 49.12], [-4.92, 2.95, 47.03], [-2.38, 2.95, 45.41], [-7.45, 2.95, 43.76], [-4.92, 2.95, 41.69], [-2.38, 2.95, 39.97], [-3.65, 5.15, 36.85], [-4.92, 2.95, 35.14], [-2.38, 2.95, 33.07], [-3.65, 0.75, 31.43], [-4.93, 2.94, 29.8], [-2.35, 2.99, 27.75], [-3.7, 0.74, 26.01], [-6.18, 5.15, 50.83], [-3.65, 0.76, 49.12], [-1.11, 0.76, 47.03], [-6.18, 5.14, 45.41], [-3.65, 0.76, 43.76], [-1.11, 0.75, 41.69], [-6.18, 5.15, 39.97], [-7.45, -1.44, 36.85], [-1.11, 0.75, 35.14], [-6.18, 5.15, 33.07], [-7.45, 2.95, 31.43], [-1.1, 0.72, 29.79], [-6.26, 5.15, 27.73], [-7.45, 2.97, 26.0], [-2.38, 7.35, 50.83], [-7.45, -1.44, 49.12], [-4.92, -1.44, 47.03], [-2.38, 7.34, 45.41], [-7.45, -1.44, 43.76], [-4.92, -1.44, 41.69], [-2.38, 7.34, 39.97], [-3.65, 0.76, 36.85], [-4.92, -1.44, 35.14], [-2.38, 7.34, 33.07], [-3.65, 5.14, 31.43], [-4.93, -1.42, 29.79], [-2.38, 7.35, 27.66], [-3.63, 5.09, 26.02], [-6.18, 0.76, 50.83], [-3.65, 5.15, 49.12], [-1.11, 5.15, 47.03], [-6.18, 0.75, 45.41], [-3.65, 5.15, 43.76], [-1.11, 5.14, 41.69], [-6.18, 0.75, 39.97], [-7.45, 2.95, 36.85], [-1.11, 5.14, 35.14], [-6.18, 0.76, 33.07], [-7.45, -1.44, 31.43], [-1.15, 5.12, 29.79], [-6.15, 0.69, 27.75], [-7.47, -1.45, 25.97]], "largest_force_eV_per_A": 0.012}, "notes_on_the_results": {"warnings": ["Spin–orbit coupling may close or invert Bi₂GeTe₄'s gap, so its edges may be out by a few tenths of an eV.", "The comparison with measurements had no search of the whole zone, and took every spin–orbit shift from r²SCAN, so it doesn't test how the edges of Bi₂GeTe₄ are found here."]}, "run_times": ["structure search with the learned potential PET-MAD and D3 (176 atoms): 295 s on 16 vCPUs (AMD EPYC).", "r²SCAN+rVV10 potentials and edges of a bulk crystal in our DFT code, 2 runs (7 to 10 atoms): 7 to 10 s each on 16 vCPUs (AMD EPYC).", "HSE06 band edges of a bulk crystal in our DFT code, 2 runs (7 to 10 atoms): 10 to 14 s each on 16 vCPUs (AMD EPYC).", "r²SCAN+rVV10 relaxation of a slab in our DFT code, 3 runs (56 to 176 atoms): 40 to 613 s each on 16 vCPUs (AMD EPYC).", "r²SCAN+rVV10 single point of a slab in our DFT code (176 atoms): 315 s on 60 vCPUs (Intel Xeon).", "r²SCAN+rVV10 single point of a slab in our DFT code, 2 runs (56 to 120 atoms): 75 to 87 s each on 16 vCPUs (AMD EPYC).", "HSE06 band edges of ZnTiO₃, at listed points and over the zone, in our DFT code (10 atoms): 15 s on 16 vCPUs (AMD EPYC).", "HSE06 band edges of Bi₂GeTe₄, at listed points and over the zone, in our DFT code (7 atoms): 21 s on 16 vCPUs (Intel Xeon).", "HSE06 band edges of Bi₂GeTe₄ over the zone, without and with spin–orbit coupling, each started from r²SCAN, in our DFT code (7 atoms): 93 s on 16 vCPUs (Intel Xeon)."]}